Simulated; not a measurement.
{"material": "Cmc2₁ Y₃GaO₆(110) on I-42m NiSi₃P₄(102)", "family": "junctions of semiconductors and insulators", "design": {"substrate": "NiSi3P4", "film": "Y3GaO6", "fit": 1}, "method": "One abrupt interface between two stoichiometric slabs in vacuum, at 0 K, with the film strained to the substrate. Indices are on the axes of each space group's standard setting. Each crystal was relaxed beforehand in r²SCAN+rVV10 in VASP. The learned potential PET-MAD ranked its faces and endings, and with D3 chose the arrangement, and but for magnetic metals and some other magnets set the film's thinning and inner displacements and each slab's far face, which DFT holds as they are. r²SCAN+rVV10 in our DFT code (PAW, 480 eV, dipole correction) relaxed up to 6 Å on each side of the interface, and the same atoms of each slab alone, for up to three pairs of endings. The values are those of the pair with the highest work of separation less the cost of its two cuts, which is the potential's less what the bare slabs gain in DFT. Band edges are those of the unstrained bulk crystals in HSE06, plus any spin–orbit shift from r²SCAN in VASP, lined up by the atoms' potentials in each slab's middle, and followed to the interface along any field there.", "check_against_measurements": {"summary": "The valence offsets were compared with published measurements on 103 pairs, whatever face was measured, and the conduction offsets on 40, many of them derived from measured gaps. They were 0.91 and 0.93 eV off (root mean square). Half of the valence offsets were within 0.38 eV, but 19 missed by over 1 eV, and the worst by 3.9 eV. Sorted afterwards, those with a face that is said to be made neutral by a partly filled plane, or with a warning of a field, did no better than predicting no change, and those with a gap of over 6 eV were about 1.2 eV off. The work and the dipole are unchecked. About a fifth of the library was added after this comparison: most of its magnets, ordered alloys and semimetals, every crystal of over 24 atoms, and those with Pr, Nd or a noble gas.", "properties": {"valence offset": {"bar": "missed, with a mean error in a change of 0.92 eV, against a bar of 0.35 and 1.76 for predicting no change", "least_change_taken_as_resolved": "0.95 eV"}, "conduction offset": {"bar": "missed, with a mean error in a change of 0.70 eV, against a bar of 0.35 and 1.42 for predicting no change", "least_change_taken_as_resolved": "0.95 eV"}}}, "known_limit": "Our DFT code often warns that a k-mesh, which is shifted off Γ, lacks the crystal's symmetry. For 107 bulk crystals with that warning, the HSE06 gaps were within 0.1 eV of VASP's. Its effect on the slabs is untested.", "warnings": ["Nothing tests how far the two crystals would react in time, or whether this interface could be grown. Other faces, endings or oxygen contents can give very different values."], "caution": "Some of these results are doubtful; see the notes after them.", "substrate": {"formula": "NiSi3P4", "space_group": "I-42m", "lattice_lengths_A": [5.155, 5.155, 10.338], "face": "(102)", "cells_in_the_ending": 1, "outer_planes_before_relaxing": "NiSi₃P₄, NiSi₃P₄ at 1.9 Å", "on_the_relaxed_bare_face": "each element's outermost atom lies at a depth of 0.0 Å for P, 1.3 Å for Si and 1.3 Å for Ni", "hse06_gap_eV": 0.91, "r2scan_rvv10_gap_without_spin_orbit_coupling_eV": 0.42, "spin_orbit_coupling_included": false, "bare_ionisation_energy_eV": 5.51, "bare_electron_affinity_eV": 4.6}, "film": {"formula": "Y3GaO6", "space_group": "Cmc2_1", "lattice_lengths_A": [8.82, 11.061, 5.396], "face": "(110)", "cells_in_the_ending": 1, "outer_planes_before_relaxing": "O, YO at 0.4 Å, GaO at 1.1 Å, YO at 1.9 Å", "on_the_relaxed_bare_face": "each element's outermost atom lies at a depth of 0.0 Å for O, 0.2 Å for Y and 0.7 Å for Ga", "note": "The lattice lengths are the unstrained crystal's, and the bare levels the strained film's.", "hse06_gap_eV": 5.43, "r2scan_rvv10_gap_without_spin_orbit_coupling_eV": 4.34, "spin_orbit_coupling_included": true, "bare_ionisation_energy_eV": 6.25, "bare_electron_affinity_eV": 0.82}, "fit": "2 cells of Y₃GaO₆(110) on 1 of NiSi₃P₄(102), with [001] along [010], in 75.3 Å² and 224 atoms; the film is strained by +3.2% and −4.5% in the plane and +0.5% along its normal", "values": {"valence_offset_eV": -3.39, "conduction_offset_eV": 1.14, "work_of_separation_J_per_m2": 1.54, "shortest_distance_across_A": 1.71, "interface_dipole_eV": -2.65, "alignment": "straddling (type I), with the lower conduction edge in NiSi₃P₄ and the higher valence edge in NiSi₃P₄"}, "standard_errors": {}, "definitions": {"valence_offset_eV": "The film's valence edge less the substrate's.", "conduction_offset_eV": "The film's conduction edge less the substrate's.", "work_of_separation_J_per_m2": "The energy to part the interface into two relaxed slabs, with the film still strained.", "shortest_distance_across_A": "The shortest distance between an atom of the substrate and one of the film.", "interface_dipole_eV": "How far joining raises the film's levels against the substrate's, from where a common vacuum level puts them."}, "search": ["the learned potential PET-MAD, with D3's dispersion, relaxed 32 placings, and has a work of separation of 1.52 J/m² for this one", "NiSi₃P₄ ends, before relaxing and in one cell of its face, in NiSi₃P₄, NiSi₃P₄ at 1.9 Å", "Y₃GaO₆ ends, before relaxing and in one cell of its face, in O, YO at 0.4 Å, GaO at 1.1 Å, YO at 1.9 Å"], "other_endings": [], "bonding": "shortest distance across 1.71 Å (O–Si, the film's atom first); contacts within 1.17 times their covalent radii and 0.7 Å of both atoms' shortest: O–Si 4.0 per nm² at 1.71–1.73 Å, O–Ni 1.3 per nm² at 2.17 Å, Y–P 5.3 per nm² at 2.83–3.32 Å, Y–Ni 1.3 per nm² at 3.48 Å", "structure": {"cell_A": [[5.155, 0.0, 0.0], [0.0, 14.6, 0.0], [0.0, 0.0, 57.6]], "symbols": "P P Ni Si Si Si P P P P Ni Si Si Si P P P P Ni Si Si Si P P P P Ni Si Si Si P P P P Ni Si Si Si P P P P Ni Si Si Si P P P P Ni Si Si Si P P P P Ni Si Si Si P P P P Ni Si Si Si P P P P Ni Si Si Si P P P P Ni Si Si Si P P P P Ni Si Si Si P P P P Ni Si Si Si P P O Y O Ga O Y O O Y O O Y O O Y O Ga O Y O O Y O Ga O Y O O Y O O Y O O Y O Ga O Y O O Y O Ga O Y O O Y O O Y O O Y O Ga O Y O O Y O Ga O Y O O Y O O Y O O Y O Ga O Y O O Y O Ga O Y O O Y O O Y O O Y O Ga O Y O O Y O Ga O Y O O Y O O Y O O Y O Ga O Y O", "substrate_atoms": 104, "positions_from_the_learned_potential_A": [[1.27, 12.86, 7.56], [1.35, 5.44, 7.39], [0.56, 7.34, 8.12], [0.57, 0.31, 8.2], [0.4, 11.06, 8.67], [0.59, 3.49, 8.12], [1.14, 9.34, 7.48], [1.19, 1.85, 6.81], [3.93, 7.31, 9.27], [3.77, 0.26, 9.33], [2.15, 1.86, 9.12], [2.4, 9.0, 9.25], [2.52, 5.51, 9.23], [2.58, 12.91, 9.36], [3.75, 3.54, 9.3], [3.58, 10.94, 9.58], [1.27, 1.91, 11.13], [1.24, 9.18, 11.19], [0.06, 11.02, 11.04], [5.08, 3.7, 11.13], [5.07, 0.11, 11.18], [0.01, 7.29, 11.16], [1.22, 12.85, 11.2], [1.34, 5.46, 11.24], [3.91, 11.01, 12.92], [3.82, 3.77, 12.98], [2.58, 5.52, 13.0], [2.58, 12.82, 13.0], [2.58, 9.17, 13.0], [2.58, 1.87, 13.0], [3.82, 7.27, 13.01], [3.91, 0.03, 13.07], [1.33, 5.53, 14.74], [1.25, 12.89, 14.81], [0.0, 0.04, 14.82], [5.15, 7.34, 14.82], [5.15, 3.69, 14.82], [5.15, 10.99, 14.82], [1.25, 1.79, 14.84], [1.33, 9.15, 14.9], [3.91, 0.05, 16.57], [3.82, 7.41, 16.63], [2.58, 9.16, 16.65], [2.58, 1.86, 16.65], [2.58, 12.81, 16.65], [2.58, 5.51, 16.65], [3.82, 10.91, 16.66], [3.91, 3.67, 16.72], [1.33, 9.17, 18.39], [1.25, 1.93, 18.46], [0.0, 3.68, 18.47], [0.0, 10.98, 18.47], [0.0, 7.33, 18.47], [0.0, 0.03, 18.47], [1.25, 5.43, 18.49], [1.33, 12.79, 18.55], [3.91, 3.69, 20.22], [3.82, 11.05, 20.28], [2.58, 12.8, 20.3], [2.58, 5.5, 20.3], [2.58, 1.85, 20.3], [2.58, 9.15, 20.3], [3.82, 14.55, 20.31], [3.91, 7.31, 20.37], [1.33, 12.81, 22.04], [1.25, 5.57, 22.11], [0.0, 7.32, 22.12], [5.15, 0.02, 22.12], [5.15, 10.97, 22.12], [0.0, 3.67, 22.12], [1.25, 9.07, 22.14], [1.33, 1.83, 22.2], [3.91, 7.33, 23.87], [3.82, 0.09, 23.93], [2.58, 1.84, 23.95], [2.58, 9.14, 23.95], [2.58, 5.49, 23.95], [2.58, 12.79, 23.95], [3.82, 3.59, 23.96], [3.91, 10.95, 24.02], [1.29, 1.85, 25.65], [1.2, 9.21, 25.69], [0.03, 10.99, 25.72], [5.14, 3.68, 25.8], [5.13, 0.02, 25.81], [0.02, 7.26, 25.75], [1.25, 12.74, 25.77], [1.39, 5.46, 25.91], [3.89, 11.0, 27.42], [3.76, 3.73, 27.59], [2.54, 5.54, 27.78], [2.51, 12.81, 27.62], [2.64, 9.14, 27.4], [2.53, 1.82, 27.55], [3.84, 7.24, 27.58], [3.91, 0.0, 27.74], [1.1, 5.46, 29.51], [1.17, 12.8, 29.43], [0.08, 0.11, 29.41], [0.11, 7.46, 29.31], [0.07, 3.44, 29.32], [0.07, 10.88, 29.23], [1.54, 1.8, 29.5], [1.54, 9.17, 29.32], [1.76, 13.65, 50.79], [1.12, 11.57, 50.55], [1.9, 9.58, 50.57], [1.14, 7.97, 50.11], [4.53, 8.09, 49.76], [3.47, 13.54, 49.14], [4.64, 11.53, 49.28], [2.14, 11.75, 48.71], [3.29, 9.74, 48.63], [2.03, 7.8, 48.39], [4.62, 13.66, 47.27], [0.67, 11.59, 47.09], [4.66, 9.64, 46.87], [2.08, 9.95, 46.58], [0.94, 8.03, 46.46], [1.88, 13.25, 45.86], [3.68, 13.42, 45.71], [4.57, 11.9, 45.1], [3.49, 9.92, 44.96], [4.45, 7.42, 44.62], [1.88, 8.28, 44.09], [0.92, 13.08, 43.75], [1.99, 11.09, 43.61], [1.1, 9.57, 43.0], [4.45, 9.75, 42.86], [3.51, 7.69, 42.3], [4.66, 13.04, 42.11], [2.09, 13.39, 41.89], [3.25, 11.4, 41.6], [2.02, 9.32, 41.41], [4.6, 8.0, 40.37], [0.67, 13.23, 40.18], [4.67, 11.23, 39.89], [2.08, 11.58, 39.67], [0.93, 9.63, 39.48], [1.88, 7.57, 38.91], [3.68, 7.75, 38.78], [4.57, 13.53, 38.17], [3.49, 11.54, 38.02], [4.45, 9.05, 37.69], [1.88, 9.9, 37.16], [0.92, 7.4, 36.82], [1.99, 12.72, 36.67], [1.08, 11.2, 36.13], [4.45, 11.34, 35.87], [3.5, 9.3, 35.31], [4.67, 7.39, 35.15], [2.1, 7.68, 34.93], [3.23, 13.03, 34.68], [2.0, 10.92, 34.53], [4.53, 9.45, 33.19], [0.73, 7.53, 33.24], [4.64, 12.75, 32.97], [2.06, 13.13, 32.68], [0.9, 11.14, 32.7], [1.89, 9.17, 32.14], [3.59, 9.28, 31.59], [4.34, 7.75, 30.73], [3.54, 13.1, 31.14], [4.38, 10.81, 30.72], [1.76, 6.35, 50.79], [1.12, 4.27, 50.55], [1.9, 2.28, 50.57], [1.14, 0.67, 50.11], [4.53, 0.79, 49.76], [3.47, 6.24, 49.14], [4.64, 4.23, 49.28], [2.14, 4.45, 48.71], [3.29, 2.44, 48.63], [2.03, 0.5, 48.39], [4.62, 6.36, 47.27], [0.67, 4.29, 47.09], [4.66, 2.34, 46.87], [2.08, 2.65, 46.58], [0.94, 0.73, 46.46], [1.88, 5.95, 45.86], [3.68, 6.12, 45.71], [4.57, 4.6, 45.1], [3.49, 2.62, 44.96], [4.45, 0.12, 44.62], [1.88, 0.98, 44.09], [0.92, 5.78, 43.75], [1.99, 3.79, 43.61], [1.1, 2.27, 43.0], [4.45, 2.45, 42.86], [3.51, 0.39, 42.3], [4.66, 5.74, 42.11], [2.09, 6.09, 41.89], [3.25, 4.1, 41.6], [2.02, 2.02, 41.41], [4.6, 0.7, 40.37], [0.67, 5.93, 40.18], [4.67, 3.93, 39.89], [2.08, 4.28, 39.67], [0.93, 2.33, 39.48], [1.88, 0.27, 38.91], [3.68, 0.45, 38.78], [4.57, 6.23, 38.17], [3.49, 4.24, 38.02], [4.45, 1.75, 37.69], [1.88, 2.6, 37.16], [0.92, 0.1, 36.82], [1.99, 5.42, 36.67], [1.07, 3.91, 36.14], [4.45, 4.08, 35.88], [3.47, 2.01, 35.32], [4.65, 0.07, 35.14], [2.07, 0.38, 34.94], [3.26, 5.72, 34.68], [2.0, 3.69, 34.55], [4.49, 2.32, 33.33], [0.66, 0.26, 33.21], [4.67, 5.62, 32.91], [2.12, 5.83, 32.68], [0.84, 3.85, 32.74], [1.84, 1.94, 32.31], [3.53, 1.98, 31.72], [4.4, 0.44, 31.3], [3.48, 5.66, 31.08], [4.29, 3.49, 30.77]], "relaxed_positions_A": [[1.27, 12.86, 7.56], [1.35, 5.44, 7.39], [0.56, 7.34, 8.12], [0.57, 0.31, 8.2], [0.4, 11.06, 8.67], [0.59, 3.49, 8.12], [1.14, 9.34, 7.48], [1.19, 1.85, 6.81], [3.93, 7.31, 9.27], [3.77, 0.26, 9.33], [2.15, 1.86, 9.12], [2.4, 9.0, 9.25], [2.52, 5.51, 9.23], [2.58, 12.91, 9.36], [3.75, 3.54, 9.3], [3.58, 10.94, 9.58], [1.27, 1.91, 11.13], [1.24, 9.18, 11.19], [0.06, 11.02, 11.04], [5.08, 3.7, 11.13], [5.07, 0.11, 11.18], [0.01, 7.29, 11.16], [1.22, 12.85, 11.2], [1.34, 5.46, 11.24], [3.91, 11.01, 12.92], [3.82, 3.77, 12.98], [2.58, 5.52, 13.0], [2.58, 12.82, 13.0], [2.58, 9.17, 13.0], [2.58, 1.87, 13.0], [3.82, 7.27, 13.01], [3.91, 0.03, 13.07], [1.33, 5.53, 14.74], [1.25, 12.89, 14.81], [0.0, 0.04, 14.82], [5.15, 7.34, 14.82], [5.15, 3.69, 14.82], [5.15, 10.99, 14.82], [1.25, 1.79, 14.84], [1.33, 9.15, 14.9], [3.91, 0.05, 16.57], [3.82, 7.41, 16.63], [2.58, 9.16, 16.65], [2.58, 1.86, 16.65], [2.58, 12.81, 16.65], [2.58, 5.51, 16.65], [3.82, 10.91, 16.66], [3.91, 3.67, 16.72], [1.33, 9.17, 18.39], [1.25, 1.93, 18.46], [0.0, 3.68, 18.47], [0.0, 10.98, 18.47], [0.0, 7.33, 18.47], [0.0, 0.03, 18.47], [1.25, 5.43, 18.49], [1.33, 12.79, 18.55], [3.91, 3.69, 20.22], [3.82, 11.05, 20.28], [2.58, 12.8, 20.3], [2.58, 5.5, 20.3], [2.58, 1.85, 20.3], [2.58, 9.15, 20.3], [3.82, 14.55, 20.31], [3.91, 7.31, 20.37], [1.33, 12.81, 22.04], [1.25, 5.57, 22.11], [0.0, 7.32, 22.12], [5.15, 0.02, 22.12], [5.15, 10.97, 22.12], [0.0, 3.67, 22.12], [1.25, 9.07, 22.14], [1.33, 1.83, 22.2], [3.91, 7.33, 23.87], [3.82, 0.09, 23.93], [2.58, 1.84, 23.95], [2.58, 9.14, 23.95], [2.58, 5.49, 23.95], [2.58, 12.79, 23.95], [3.82, 3.59, 23.96], [3.91, 10.95, 24.02], [1.31, 1.84, 25.68], [1.21, 9.2, 25.71], [0.03, 10.98, 25.75], [5.15, 3.67, 25.8], [5.13, 0.01, 25.81], [0.02, 7.26, 25.76], [1.26, 12.73, 25.79], [1.39, 5.46, 25.91], [3.89, 10.99, 27.46], [3.79, 3.72, 27.61], [2.55, 5.52, 27.76], [2.53, 12.82, 27.66], [2.65, 9.13, 27.43], [2.55, 1.81, 27.58], [3.86, 7.22, 27.62], [3.94, 0.0, 27.78], [1.15, 5.46, 29.51], [1.2, 12.76, 29.49], [0.18, 0.07, 29.4], [0.12, 7.44, 29.36], [0.09, 3.47, 29.34], [0.07, 10.87, 29.26], [1.56, 1.81, 29.54], [1.54, 9.15, 29.35], [1.7, 13.64, 50.8], [1.06, 11.56, 50.56], [1.84, 9.57, 50.58], [1.08, 7.96, 50.12], [4.47, 8.08, 49.78], [3.41, 13.54, 49.16], [4.58, 11.52, 49.29], [2.08, 11.74, 48.72], [3.23, 9.73, 48.64], [1.97, 7.79, 48.4], [4.56, 13.65, 47.28], [0.61, 11.58, 47.11], [4.6, 9.63, 46.89], [2.02, 9.94, 46.6], [0.88, 8.02, 46.47], [1.82, 13.25, 45.87], [3.62, 13.41, 45.72], [4.5, 11.89, 45.12], [3.43, 9.91, 44.97], [4.39, 7.41, 44.63], [1.82, 8.27, 44.1], [0.86, 13.07, 43.77], [1.92, 11.08, 43.62], [1.04, 9.57, 43.01], [4.39, 9.74, 42.88], [3.45, 7.68, 42.31], [4.6, 13.03, 42.12], [2.03, 13.39, 41.9], [3.19, 11.39, 41.61], [1.96, 9.31, 41.42], [4.54, 7.99, 40.38], [0.61, 13.22, 40.19], [4.61, 11.22, 39.9], [2.02, 11.57, 39.68], [0.87, 9.62, 39.49], [1.82, 7.56, 38.92], [3.62, 7.74, 38.79], [4.5, 13.52, 38.18], [3.43, 11.53, 38.04], [4.39, 9.04, 37.7], [1.82, 9.89, 37.17], [0.86, 7.4, 36.83], [1.92, 12.71, 36.69], [1.03, 11.19, 36.13], [4.39, 11.34, 35.91], [3.45, 9.3, 35.28], [4.62, 7.39, 35.16], [2.05, 7.67, 34.97], [3.19, 13.03, 34.69], [1.95, 10.92, 34.54], [4.51, 9.45, 33.21], [0.7, 7.52, 33.25], [4.61, 12.73, 33.0], [2.04, 13.13, 32.72], [0.88, 11.14, 32.67], [1.9, 9.15, 32.22], [3.57, 9.28, 31.6], [4.36, 7.73, 30.79], [3.5, 13.11, 31.15], [4.38, 10.8, 30.75], [1.7, 6.34, 50.8], [1.06, 4.26, 50.56], [1.84, 2.27, 50.58], [1.08, 0.66, 50.12], [4.47, 0.78, 49.78], [3.41, 6.24, 49.16], [4.58, 4.22, 49.29], [2.08, 4.44, 48.72], [3.23, 2.43, 48.64], [1.97, 0.49, 48.4], [4.56, 6.35, 47.28], [0.61, 4.28, 47.11], [4.6, 2.33, 46.89], [2.02, 2.64, 46.6], [0.88, 0.72, 46.47], [1.82, 5.95, 45.87], [3.62, 6.11, 45.72], [4.5, 4.59, 45.12], [3.43, 2.61, 44.97], [4.39, 0.11, 44.63], [1.82, 0.97, 44.1], [0.86, 5.77, 43.77], [1.92, 3.78, 43.62], [1.04, 2.27, 43.01], [4.39, 2.44, 42.88], [3.45, 0.38, 42.31], [4.6, 5.73, 42.12], [2.03, 6.09, 41.9], [3.19, 4.09, 41.61], [1.96, 2.01, 41.42], [4.54, 0.69, 40.38], [0.61, 5.92, 40.19], [4.61, 3.92, 39.9], [2.02, 4.27, 39.68], [0.87, 2.32, 39.49], [1.82, 0.26, 38.92], [3.62, 0.44, 38.79], [4.5, 6.22, 38.18], [3.43, 4.23, 38.04], [4.39, 1.74, 37.7], [1.82, 2.59, 37.17], [0.86, 0.1, 36.83], [1.92, 5.41, 36.69], [1.02, 3.9, 36.15], [4.39, 4.06, 35.92], [3.4, 2.01, 35.26], [4.59, 0.08, 35.15], [2.02, 0.36, 34.99], [3.22, 5.71, 34.69], [1.94, 3.7, 34.57], [4.46, 2.32, 33.32], [0.61, 0.25, 33.21], [4.64, 5.6, 32.95], [2.09, 5.82, 32.72], [0.82, 3.83, 32.71], [1.86, 1.91, 32.44], [3.47, 1.97, 31.65], [4.37, 0.43, 31.32], [3.47, 5.66, 31.11], [4.32, 3.51, 30.79]], "largest_force_eV_per_A": 0.039}, "notes_on_the_results": {"warnings": ["Alone, the slab of NiSi₃P₄ has states deep in its gap, as a face that isn't fully reconstructed does. Its bare levels, the dipole and the work may therefore be far from a real surface's, and so may the line-up where the crystals hardly bond.", "The joined cell has next to no gap in r²SCAN, so the offsets depend on how the states there are filled."]}, "run_times": ["structure search with the learned potential PET-MAD and D3 (224 atoms): 695 s on 16 vCPUs (AMD EPYC).", "r²SCAN+rVV10 potentials and edges of a bulk crystal in our DFT code, 2 runs (8 to 20 atoms): 7 to 9 s each on 16 vCPUs (AMD EPYC, Intel Xeon).", "HSE06 band edges of a bulk crystal in our DFT code (8 atoms): 8 s on 16 vCPUs (AMD EPYC).", "HSE06 band edges of a bulk crystal in our DFT code (20 atoms): 7 s on 60 vCPUs (AMD EPYC).", "r²SCAN+rVV10 relaxation of a slab in our DFT code, 3 runs (104 to 224 atoms): 134 to 1,089 s each on 16 vCPUs (AMD EPYC).", "r²SCAN+rVV10 single point of a slab in our DFT code, 3 runs (104 to 224 atoms): 45 to 312 s each on 16 vCPUs (AMD EPYC)."]}